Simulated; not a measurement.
{"material": "Fm-3m AgCl(110) on Cmcm CaSO₄(001)", "family": "junctions of semiconductors and insulators", "design": {"substrate": "CaSO4", "film": "AgCl", "fit": 1}, "method": "One abrupt interface between two stoichiometric slabs in vacuum, at 0 K, with the film strained to the substrate. Indices are on the axes of each space group's standard setting. Each crystal was relaxed beforehand in r²SCAN+rVV10 in VASP. The learned potential PET-MAD ranked its faces and endings, and with D3 chose the arrangement, and but for magnetic metals and some other magnets set the film's thinning and inner displacements and each slab's far face, which DFT holds as they are. r²SCAN+rVV10 in our DFT code (PAW, 480 eV, dipole correction) relaxed up to 6 Å on each side of the interface, and the same atoms of each slab alone, for up to three pairs of endings. The values are those of the pair with the highest work of separation less the cost of its two cuts, which is the potential's less what the bare slabs gain in DFT. Band edges are those of the unstrained bulk crystals in HSE06, plus any spin–orbit shift from r²SCAN in VASP, lined up by the atoms' potentials in each slab's middle, and followed to the interface along any field there.", "check_against_measurements": {"summary": "The valence offsets were compared with published measurements on 103 pairs, whatever face was measured, and the conduction offsets on 40, many of them derived from measured gaps. They were 0.91 and 0.93 eV off (root mean square). Half of the valence offsets were within 0.38 eV, but 19 missed by over 1 eV, and the worst by 3.9 eV. Sorted afterwards, those with a face that is said to be made neutral by a partly filled plane, or with a warning of a field, did no better than predicting no change, and those with a gap of over 6 eV were about 1.2 eV off. The work and the dipole are unchecked. About a fifth of the library was added after this comparison: most of its magnets, ordered alloys and semimetals, every crystal of over 24 atoms, and those with Pr, Nd or a noble gas.", "properties": {"valence offset": {"bar": "missed, with a mean error in a change of 0.92 eV, against a bar of 0.35 and 1.76 for predicting no change", "least_change_taken_as_resolved": "0.95 eV"}, "conduction offset": {"bar": "missed, with a mean error in a change of 0.70 eV, against a bar of 0.35 and 1.42 for predicting no change", "least_change_taken_as_resolved": "0.95 eV"}}}, "known_limit": "Our DFT code often warns that a k-mesh, which is shifted off Γ, lacks the crystal's symmetry. For 107 bulk crystals with that warning, the HSE06 gaps were within 0.1 eV of VASP's. Its effect on the slabs is untested.", "warnings": ["Nothing tests how far the two crystals would react in time, or whether this interface could be grown. Other faces, endings or oxygen contents can give very different values."], "caution": "Some of these results are doubtful; see the notes after them.", "substrate": {"formula": "CaSO4", "space_group": "Cmcm", "lattice_lengths_A": [6.945, 6.18, 6.971], "face": "(001)", "cells_in_the_ending": 1, "outer_planes_before_relaxing": "O, CaSO₂ at 1.2 Å, O at 2.4 Å", "on_the_relaxed_bare_face": "each element's outermost atom lies at a depth of 0.0 Å for O, 1.1 Å for S and 1.2 Å for Ca", "hse06_gap_eV": 8.22, "r2scan_rvv10_gap_without_spin_orbit_coupling_eV": 6.95, "spin_orbit_coupling_included": false, "bare_ionisation_energy_eV": 8.57, "bare_electron_affinity_eV": 0.36}, "film": {"formula": "AgCl", "space_group": "Fm-3m", "lattice_lengths_A": [5.502, 5.502, 5.502], "face": "(110)", "cells_in_the_ending": 1, "outer_planes_before_relaxing": "AgCl, AgCl at 1.9 Å", "on_the_relaxed_bare_face": "each element's outermost atom lies at a depth of 0.0 Å for Cl and 0.5 Å for Ag", "note": "The lattice lengths are the unstrained crystal's, and the bare levels the strained film's.", "hse06_gap_eV": 2.36, "r2scan_rvv10_gap_without_spin_orbit_coupling_eV": 1.42, "spin_orbit_coupling_included": true, "bare_ionisation_energy_eV": 7.06, "bare_electron_affinity_eV": 4.7}, "fit": "4 cells of AgCl(110) on 4 of CaSO₄(001), with [1-11] along [1-10], in 85.8 Å² and 240 atoms; the film is strained by +3.9% and −3.5% in the plane and −0.6% along its normal", "values": {"valence_offset_eV": 1.89, "conduction_offset_eV": -3.97, "work_of_separation_J_per_m2": 0.54, "shortest_distance_across_A": 2.27, "interface_dipole_eV": 0.38, "alignment": "straddling (type I), with the lower conduction edge in AgCl and the higher valence edge in AgCl"}, "standard_errors": {}, "definitions": {"valence_offset_eV": "The film's valence edge less the substrate's.", "conduction_offset_eV": "The film's conduction edge less the substrate's.", "work_of_separation_J_per_m2": "The energy to part the interface into two relaxed slabs, with the film still strained.", "shortest_distance_across_A": "The shortest distance between an atom of the substrate and one of the film.", "interface_dipole_eV": "How far joining raises the film's levels against the substrate's, from where a common vacuum level puts them."}, "search": ["the learned potential PET-MAD, with D3's dispersion, relaxed 32 placings, and has a work of separation of 0.54 J/m² for this one", "CaSO₄ ends, before relaxing and in one cell of its face, in O, CaSO₂ at 1.2 Å, O at 2.4 Å", "AgCl ends, before relaxing and in one cell of its face, in AgCl, AgCl at 1.9 Å"], "other_endings": [], "bonding": "shortest distance across 2.27 Å (Ag–O, the film's atom first); contacts within 1.17 times their covalent radii and 0.7 Å of both atoms' shortest: Ag–O 2.3 per nm² at 2.27–2.30 Å, Cl–Ca 4.7 per nm² at 2.79–2.91 Å", "structure": {"cell_A": [[-9.297, 0.0, 0.0], [3.568, -9.234, 0.0], [0.0, 0.0, 56.0]], "symbols": "O Ca S O O O O Ca S O O O O Ca S O O O O Ca S O O O O Ca S O O O O Ca S O O O O Ca S O O O O Ca S O O O O Ca S O O O O Ca S O O O O Ca S O O O O Ca S O O O O Ca S O O O O Ca S O O O O Ca S O O O O Ca S O O O O Ca S O O O O Ca S O O O O Ca S O O O O Ca S O O O O Ca S O O O O Ca S O O O O Ca S O O O O Ca S O O O Ag Cl Ag Cl Ag Cl Ag Cl Ag Cl Ag Cl Ag Cl Ag Cl Ag Cl Ag Cl Ag Cl Ag Cl Ag Cl Ag Cl Ag Cl Ag Cl Ag Cl Ag Cl Ag Cl Ag Cl Ag Cl Ag Cl Ag Cl Ag Cl Ag Cl Ag Cl Ag Cl Ag Cl Ag Cl Ag Cl Ag Cl Ag Cl Ag Cl Ag Cl Ag Cl Ag Cl Ag Cl Ag Cl Ag Cl Ag Cl Ag Cl Ag Cl Ag Cl Ag Cl Ag Cl Ag Cl Ag Cl Ag Cl", "substrate_atoms": 144, "positions_from_the_learned_potential_A": [[-1.33, -3.74, 6.5], [-4.05, -0.69, 7.72], [-1.94, -3.05, 7.63], [-3.43, -3.16, 7.62], [-1.66, -1.59, 7.61], [-1.4, -3.66, 8.88], [-3.8, -0.96, 9.99], [-1.15, -3.93, 11.16], [-3.21, -1.62, 11.18], [-1.74, -1.48, 11.18], [-3.52, -3.06, 11.18], [-3.81, -0.95, 12.35], [-1.38, -3.67, 13.48], [-4.03, -0.69, 14.66], [-1.97, -3.01, 14.66], [-3.44, -3.15, 14.66], [-1.66, -1.57, 14.66], [-1.38, -3.67, 15.84], [-3.81, -0.95, 16.97], [-1.15, -3.93, 18.15], [-3.22, -1.61, 18.15], [-1.75, -1.47, 18.15], [-3.53, -3.05, 18.15], [-3.81, -0.95, 19.32], [-1.38, -3.67, 20.45], [-4.05, -0.69, 21.62], [-1.98, -3.01, 21.63], [-3.45, -3.15, 21.63], [-1.67, -1.56, 21.64], [-1.38, -3.67, 22.82], [-3.88, -1.03, 23.91], [-1.12, -3.95, 25.09], [-3.27, -1.66, 25.1], [-1.8, -1.48, 25.08], [-3.52, -3.12, 25.13], [-3.9, -1.0, 26.27], [2.78, -8.36, 6.5], [0.06, -5.3, 7.72], [2.16, -7.67, 7.63], [0.68, -7.78, 7.62], [-6.85, -6.21, 7.61], [2.71, -8.28, 8.88], [0.31, -5.57, 9.99], [2.96, -8.55, 11.16], [0.9, -6.23, 11.18], [-6.93, -6.09, 11.18], [0.59, -7.68, 11.18], [0.3, -5.56, 12.35], [2.73, -8.29, 13.48], [0.07, -5.31, 14.66], [2.14, -7.63, 14.66], [0.67, -7.77, 14.66], [-6.85, -6.19, 14.66], [2.73, -8.29, 15.84], [0.3, -5.56, 16.97], [2.95, -8.54, 18.15], [0.89, -6.22, 18.15], [-6.94, -6.09, 18.15], [0.58, -7.67, 18.15], [0.3, -5.56, 19.32], [2.73, -8.29, 20.45], [0.07, -5.31, 21.62], [2.14, -7.63, 21.63], [0.66, -7.77, 21.64], [-6.86, -6.18, 21.64], [2.73, -8.29, 22.82], [0.38, -5.54, 23.94], [2.92, -8.6, 25.11], [0.86, -6.27, 25.13], [2.35, -6.17, 25.23], [0.54, -7.71, 25.01], [0.24, -5.66, 26.31], [-5.98, -3.74, 6.5], [-8.7, -0.69, 7.72], [-6.59, -3.05, 7.63], [1.22, -3.16, 7.62], [-6.31, -1.59, 7.61], [-6.05, -3.66, 8.88], [-8.45, -0.96, 9.99], [-5.8, -3.93, 11.16], [-7.86, -1.62, 11.18], [-6.39, -1.48, 11.18], [1.13, -3.06, 11.18], [-8.46, -0.95, 12.35], [-6.03, -3.67, 13.48], [-8.68, -0.69, 14.66], [-6.62, -3.01, 14.66], [1.21, -3.15, 14.66], [-6.31, -1.57, 14.66], [-6.03, -3.67, 15.84], [-8.46, -0.95, 16.97], [-5.8, -3.93, 18.15], [-7.87, -1.61, 18.15], [-6.4, -1.47, 18.15], [1.12, -3.05, 18.15], [-8.46, -0.95, 19.32], [-6.03, -3.67, 20.45], [-8.69, -0.69, 21.63], [-6.63, -3.01, 21.63], [1.2, -3.15, 21.63], [-6.32, -1.56, 21.63], [-6.04, -3.67, 22.82], [-8.45, -0.99, 23.95], [-5.8, -3.99, 25.12], [-7.87, -1.62, 25.15], [-6.4, -1.47, 25.19], [1.14, -3.06, 25.18], [-8.5, -0.91, 26.31], [-1.87, -8.36, 6.5], [-4.59, -5.3, 7.72], [-2.48, -7.67, 7.63], [-3.97, -7.78, 7.62], [-2.2, -6.21, 7.61], [-1.94, -8.28, 8.88], [-4.34, -5.57, 9.99], [-1.69, -8.55, 11.16], [-3.75, -6.23, 11.18], [-2.28, -6.09, 11.18], [-4.06, -7.68, 11.18], [-4.35, -5.56, 12.35], [-1.92, -8.29, 13.48], [-4.57, -5.31, 14.66], [-2.51, -7.63, 14.66], [-3.98, -7.77, 14.66], [-2.2, -6.19, 14.66], [-1.92, -8.29, 15.84], [-4.35, -5.56, 16.97], [-1.69, -8.54, 18.15], [-3.76, -6.22, 18.15], [-2.29, -6.09, 18.15], [-4.07, -7.67, 18.15], [-4.35, -5.56, 19.32], [-1.92, -8.29, 20.45], [-4.58, -5.31, 21.63], [-2.52, -7.63, 21.63], [-3.99, -7.77, 21.63], [-2.21, -6.18, 21.64], [-1.93, -8.29, 22.81], [-4.4, -5.61, 23.94], [-1.7, -8.56, 25.09], [-3.77, -6.25, 25.12], [-2.3, -6.1, 25.06], [-4.07, -7.71, 25.13], [-4.32, -5.59, 26.32], [-1.0, -8.02, 49.16], [0.44, -5.72, 49.5], [-1.15, -4.55, 47.63], [-2.6, -6.85, 47.38], [-1.0, -8.02, 45.46], [0.44, -5.71, 45.55], [-1.17, -4.55, 43.57], [-2.6, -6.86, 43.57], [-0.99, -8.02, 41.64], [0.44, -5.71, 41.64], [-1.17, -4.55, 39.71], [-2.6, -6.86, 39.71], [-0.99, -8.02, 37.77], [0.44, -5.71, 37.77], [-1.17, -4.55, 35.84], [-2.6, -6.86, 35.84], [-0.99, -8.02, 33.91], [0.44, -5.71, 33.91], [-1.16, -4.55, 31.91], [-2.45, -6.85, 32.0], [-0.67, -8.21, 29.91], [0.39, -5.65, 29.99], [-1.97, -5.38, 28.28], [-2.17, -7.85, 27.85], [-4.22, -5.71, 49.16], [-2.78, -3.41, 49.5], [-4.37, -2.24, 47.63], [-5.82, -4.54, 47.38], [-4.22, -5.71, 45.46], [-2.77, -3.4, 45.55], [-4.39, -2.24, 43.57], [-5.82, -4.55, 43.57], [-4.21, -5.71, 41.64], [-2.78, -3.4, 41.64], [-4.39, -2.24, 39.71], [-5.82, -4.55, 39.71], [-4.21, -5.71, 37.77], [-2.78, -3.4, 37.77], [-4.39, -2.24, 35.84], [-5.82, -4.55, 35.84], [-4.21, -5.71, 33.91], [-2.78, -3.4, 33.91], [-4.51, -2.3, 32.09], [-5.92, -4.62, 32.05], [-4.58, -5.43, 29.62], [-3.08, -3.44, 30.2], [-3.86, -1.58, 28.49], [-6.11, -3.78, 27.96], [-1.36, -1.1, 49.16], [-5.64, -8.02, 49.5], [2.06, -6.86, 47.63], [0.62, -9.16, 47.38], [-1.36, -1.1, 45.46], [-5.64, -8.02, 45.55], [2.05, -6.86, 43.57], [0.61, -9.17, 43.57], [-1.35, -1.09, 41.64], [-5.64, -8.02, 41.64], [2.05, -6.86, 39.71], [0.61, -9.17, 39.71], [-1.35, -1.09, 37.77], [-5.64, -8.02, 37.77], [2.05, -6.86, 35.84], [0.61, -9.17, 35.84], [-1.35, -1.09, 33.91], [-5.64, -8.02, 33.91], [1.99, -6.86, 31.85], [0.73, -9.23, 31.83], [-1.16, -1.1, 29.72], [-5.28, -7.78, 30.14], [2.31, -6.18, 28.1], [1.78, -8.65, 27.84], [-7.44, -3.41, 49.16], [-5.99, -1.1, 49.5], [-4.02, -9.17, 47.63], [0.26, -2.23, 47.38], [-7.44, -3.41, 45.46], [-5.99, -1.1, 45.55], [-4.03, -9.17, 43.57], [0.26, -2.24, 43.57], [-7.43, -3.4, 41.64], [-5.99, -1.09, 41.64], [-4.03, -9.17, 39.71], [0.26, -2.24, 39.71], [-7.43, -3.4, 37.77], [-5.99, -1.09, 37.77], [-4.03, -9.17, 35.84], [0.26, -2.24, 35.84], [-7.43, -3.4, 33.91], [-5.99, -1.09, 33.91], [-3.95, -9.09, 32.03], [0.17, -2.17, 31.82], [1.14, -3.01, 29.42], [-6.05, -1.18, 30.15], [-7.87, -0.3, 28.41], [-0.99, -3.11, 27.76]], "relaxed_positions_A": [[-1.33, -3.74, 6.5], [-4.05, -0.69, 7.72], [-1.94, -3.05, 7.63], [-3.43, -3.16, 7.62], [-1.66, -1.59, 7.61], [-1.4, -3.66, 8.88], [-3.8, -0.96, 9.99], [-1.15, -3.93, 11.16], [-3.21, -1.62, 11.18], [-1.74, -1.48, 11.18], [-3.52, -3.06, 11.18], [-3.81, -0.95, 12.35], [-1.38, -3.67, 13.48], [-4.03, -0.69, 14.66], [-1.97, -3.01, 14.66], [-3.44, -3.15, 14.66], [-1.66, -1.57, 14.66], [-1.38, -3.67, 15.84], [-3.81, -0.95, 16.97], [-1.15, -3.93, 18.15], [-3.22, -1.61, 18.15], [-1.75, -1.47, 18.15], [-3.53, -3.05, 18.15], [-3.81, -0.95, 19.32], [-1.38, -3.67, 20.45], [-4.05, -0.69, 21.62], [-1.98, -3.01, 21.63], [-3.45, -3.15, 21.63], [-1.67, -1.56, 21.64], [-1.38, -3.67, 22.81], [-3.9, -1.02, 23.92], [-1.13, -3.95, 25.1], [-3.28, -1.65, 25.11], [-1.81, -1.47, 25.08], [-3.53, -3.11, 25.14], [-3.9, -0.99, 26.28], [2.78, -8.36, 6.5], [0.06, -5.3, 7.72], [2.16, -7.67, 7.63], [0.68, -7.78, 7.62], [-6.85, -6.21, 7.61], [2.71, -8.28, 8.88], [0.31, -5.57, 9.99], [2.96, -8.55, 11.16], [0.9, -6.23, 11.18], [-6.93, -6.09, 11.18], [0.59, -7.68, 11.18], [0.3, -5.56, 12.35], [2.73, -8.29, 13.48], [0.07, -5.31, 14.66], [2.14, -7.63, 14.66], [0.67, -7.77, 14.66], [-6.85, -6.19, 14.66], [2.73, -8.29, 15.84], [0.3, -5.56, 16.97], [2.95, -8.54, 18.15], [0.89, -6.22, 18.15], [-6.94, -6.09, 18.15], [0.58, -7.67, 18.15], [0.3, -5.56, 19.32], [2.73, -8.29, 20.45], [0.07, -5.31, 21.63], [2.14, -7.63, 21.63], [0.66, -7.77, 21.64], [-6.85, -6.18, 21.64], [2.73, -8.3, 22.82], [0.36, -5.52, 23.93], [2.91, -8.6, 25.11], [0.85, -6.26, 25.12], [2.34, -6.16, 25.21], [0.53, -7.7, 24.99], [0.23, -5.65, 26.3], [-5.98, -3.74, 6.5], [-8.7, -0.69, 7.72], [-6.59, -3.05, 7.63], [1.22, -3.16, 7.62], [-6.31, -1.59, 7.61], [-6.05, -3.66, 8.88], [-8.45, -0.96, 9.99], [-5.8, -3.93, 11.16], [-7.86, -1.62, 11.18], [-6.39, -1.48, 11.18], [1.13, -3.06, 11.18], [-8.46, -0.95, 12.35], [-6.03, -3.67, 13.48], [-8.68, -0.69, 14.66], [-6.62, -3.01, 14.66], [1.21, -3.15, 14.66], [-6.31, -1.57, 14.66], [-6.03, -3.67, 15.84], [-8.46, -0.95, 16.97], [-5.8, -3.93, 18.15], [-7.87, -1.61, 18.15], [-6.4, -1.47, 18.15], [1.12, -3.05, 18.15], [-8.46, -0.95, 19.32], [-6.03, -3.67, 20.45], [-8.69, -0.69, 21.63], [-6.63, -3.01, 21.63], [1.2, -3.15, 21.63], [-6.32, -1.56, 21.63], [-6.04, -3.67, 22.82], [-8.46, -0.98, 23.95], [-5.81, -3.99, 25.13], [-7.88, -1.61, 25.16], [-6.41, -1.46, 25.19], [1.12, -3.06, 25.18], [-8.51, -0.91, 26.31], [-1.87, -8.36, 6.5], [-4.59, -5.3, 7.72], [-2.48, -7.67, 7.63], [-3.97, -7.78, 7.62], [-2.2, -6.21, 7.61], [-1.94, -8.28, 8.88], [-4.34, -5.57, 9.99], [-1.69, -8.55, 11.16], [-3.75, -6.23, 11.18], [-2.28, -6.09, 11.18], [-4.06, -7.68, 11.18], [-4.35, -5.56, 12.35], [-1.92, -8.29, 13.48], [-4.57, -5.31, 14.66], [-2.51, -7.63, 14.66], [-3.98, -7.77, 14.66], [-2.2, -6.19, 14.66], [-1.92, -8.29, 15.84], [-4.35, -5.56, 16.97], [-1.69, -8.54, 18.15], [-3.76, -6.22, 18.15], [-2.29, -6.09, 18.15], [-4.07, -7.67, 18.15], [-4.35, -5.56, 19.32], [-1.92, -8.29, 20.45], [-4.58, -5.31, 21.63], [-2.52, -7.63, 21.63], [-3.99, -7.77, 21.63], [-2.21, -6.18, 21.64], [-1.93, -8.3, 22.81], [-4.42, -5.6, 23.93], [-1.71, -8.55, 25.1], [-3.79, -6.24, 25.11], [-2.31, -6.1, 25.04], [-4.08, -7.7, 25.11], [-4.33, -5.59, 26.31], [-0.99, -8.0, 49.11], [0.46, -5.69, 49.45], [-1.14, -4.53, 47.58], [-2.59, -6.83, 47.33], [-0.99, -8.0, 45.41], [0.46, -5.69, 45.5], [-1.16, -4.53, 43.52], [-2.59, -6.84, 43.52], [-0.98, -7.99, 41.59], [0.45, -5.68, 41.59], [-1.16, -4.53, 39.65], [-2.59, -6.84, 39.65], [-0.98, -7.99, 37.72], [0.45, -5.68, 37.72], [-1.16, -4.53, 35.79], [-2.59, -6.84, 35.79], [-0.98, -7.99, 33.85], [0.45, -5.68, 33.85], [-1.14, -4.5, 31.91], [-2.43, -6.83, 31.95], [-0.82, -8.12, 29.99], [0.42, -5.65, 29.99], [-1.97, -5.36, 28.39], [-2.18, -7.79, 27.83], [-4.21, -5.69, 49.11], [-2.76, -3.39, 49.45], [-4.36, -2.22, 47.58], [-5.8, -4.52, 47.33], [-4.2, -5.69, 45.41], [-2.76, -3.38, 45.5], [-4.37, -2.22, 43.52], [-5.8, -4.53, 43.52], [-4.2, -5.68, 41.59], [-2.76, -3.38, 41.59], [-4.37, -2.22, 39.65], [-5.8, -4.53, 39.65], [-4.2, -5.68, 37.72], [-2.76, -3.38, 37.72], [-4.37, -2.22, 35.79], [-5.8, -4.53, 35.79], [-4.2, -5.68, 33.85], [-2.76, -3.38, 33.85], [-4.49, -2.27, 32.06], [-5.92, -4.6, 32.01], [-4.64, -5.39, 29.66], [-3.08, -3.44, 30.16], [-3.81, -1.52, 28.51], [-6.14, -3.8, 27.94], [-1.34, -1.08, 49.11], [-5.63, -8.0, 49.45], [2.08, -6.84, 47.58], [0.63, -9.14, 47.33], [-1.34, -1.07, 45.41], [-5.62, -8.0, 45.5], [2.06, -6.84, 43.52], [0.63, -9.15, 43.52], [-1.33, -1.07, 41.59], [-5.63, -7.99, 41.59], [2.06, -6.84, 39.65], [0.63, -9.15, 39.65], [-1.33, -1.07, 37.72], [-5.63, -7.99, 37.72], [2.06, -6.84, 35.79], [0.63, -9.15, 35.79], [-1.33, -1.07, 33.85], [-5.63, -7.99, 33.85], [2.01, -6.87, 31.87], [0.76, -9.23, 31.73], [-1.12, -1.02, 29.7], [-5.26, -7.78, 30.12], [2.31, -6.19, 28.12], [1.81, -8.63, 27.8], [-7.42, -3.38, 49.11], [-5.98, -1.08, 49.45], [-4.0, -9.14, 47.58], [0.28, -2.21, 47.33], [-7.42, -3.38, 45.41], [-5.98, -1.07, 45.5], [-4.02, -9.15, 43.52], [0.28, -2.22, 43.52], [-7.41, -3.38, 41.59], [-5.98, -1.07, 41.59], [-4.02, -9.15, 39.65], [0.28, -2.22, 39.65], [-7.41, -3.38, 37.72], [-5.98, -1.07, 37.72], [-4.02, -9.15, 35.79], [0.28, -2.22, 35.79], [-7.41, -3.38, 33.85], [-5.98, -1.07, 33.85], [-3.94, -9.09, 32.01], [0.18, -2.16, 31.73], [1.12, -3.0, 29.34], [-6.03, -1.18, 30.08], [-7.82, -0.25, 28.38], [-1.0, -3.09, 27.75]], "largest_force_eV_per_A": 0.052}, "notes_on_the_results": {"warnings": ["The joined cell has rearranged, moving an atom of Cl in AgCl by 1.6 Å, and another search could end elsewhere.", "Alone, the slab of AgCl has rearranged, moving an atom of Ag by 1.9 Å. Its bare levels are that slab's, and the work is measured against it."]}, "run_times": ["structure search with the learned potential PET-MAD and D3 (240 atoms): 630 s on 16 vCPUs (AMD EPYC).", "r²SCAN+rVV10 potentials and edges of a bulk crystal in our DFT code, 2 runs (2 to 12 atoms): 5 to 7 s each on 16 vCPUs (AMD EPYC, Intel Xeon).", "HSE06 band edges of a bulk crystal in our DFT code, 2 runs (2 to 12 atoms): 8 to 9 s each on 16 vCPUs (AMD EPYC, Intel Xeon).", "r²SCAN+rVV10 relaxation of a slab in our DFT code, 3 runs (96 to 240 atoms): 109 to 1,241 s each on 16 vCPUs (Intel Xeon).", "r²SCAN+rVV10 single point of a slab in our DFT code, 3 runs (96 to 240 atoms): 67 to 898 s each on 16 vCPUs (AMD EPYC, Intel Xeon)."]}